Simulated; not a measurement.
{"series": "Thermal ALD on Pt(111) with O3", "what_changes": "the metal's precursor", "about": "These values are gathered from the members' own records, and the series may have further members that aren't given here. A pair of members is compared in the methods that have both. The methods disagree on it if two put it in opposite orders, each by more than any stated margin, and it's otherwise too close to tell if one is within that margin. Signs are counted likewise. A percentage is null where the mean size is within the margin. Agreement between methods doesn't show that they're right.", "quantities": [{"quantity": "the lowest temperature at which the film grows, limited or not, in K", "methods_and_checks": ["Our own mean-field simulations of thermal ALD on one face of the film, every 25 °C from 50 to 650 °C, with rate constants from plane-wave DFT: rev-vdW-DF2's structures and vibrations, and each functional's single points. Doses are 10 Pa of the precursor for 2 s and 100 Pa of each co-reactant for 10 s. optB88-vdW is close kin to rev-vdW-DF2, and RPBE has no dispersion, which can give a molecule a false barrier to landing. The model has only the film's own surface and buries free carbon only where a quantity says so, so it can miss the decomposition that ends a real window. It assumes that by-products never return, so that an uphill cycle can run, that a dose of Si or B limits itself, and that just one layer of a compound film can react in a cycle, and mixes freely. It also assumes that H and a co-reactant's own species don't crowd the precursor's, though in DFT's layers they do. Many windows rest on that, so a note gives rev-vdW-DF2's value with shared crowding where it differs. Each cycle has its own list of steps, whose choice can change a carbon-bearing precursor's growth hundreds of times, and decide whether there is any. A full layer can jam, since a step's products need their whole size in it, which can give a false lack of growth. Growth can be very sensitive to those sizes: making one residue 7% smaller cut one cycle's a hundredfold, and giving fragments that differ only in H their own sizes, in place of one, moved some onsets by over 200 K, in several functionals alike. Growth counts as the film's where it's near its composition, the precursor doesn't go on depositing with its residues, and no one foreign solid stays favoured, with over one atom a nm² of its foreign elements on the face, through all the doses (in unlimited growth, the precursor's) of the last cycle, or of most of the last ones where they swing. One usually is after some dose, so a real film may be impure. Growth doesn't count as self-limited where a longer dose of the precursor, or of a co-reactant with Al or Zn, was found to raise the deposit steeply, to several layers. All four functionals put every checked deposition from a halide, a carbonyl or RuO4 too far uphill, by about half of its enthalpy's mean size, so a lack of growth, or etching, may be false even where they agree. This model missed our pass mark against published processes (70% of each outcome right, and temperatures within 50 K, better than guessing their median and 75% in order). So did an earlier version, whose cases guided its changes. It ran at its own doses, on flat faces, and is fitted to no case, but wasn't built blind to any. Growth counted, self-limited or not, at any temperature that the paper tried, unless one foreign solid stayed favoured. The figures are rev-vdW-DF2's. Its new cases are too few for a pass. Of 6 processes that grew the metal, it grew it in 3, but all of those are just old cases with one more dose. In 6 that grew an oxide or a nitride, it grew no metal, but nothing else either. For 7 precursors, its temperatures of decomposition were a mean 219 K from the published ones (42% of the absolute temperature; +162 K with its sign), or 120 K (23%; +40 K) if their carbon can become graphite, against 85 K for guessing their median. Many of the published ones are only upper bounds, and one is disputed. On the old cases, which are no test of the changes, it grew the metal in 19 of the 24 that did (RPBE in 4, and rev-vdW-DF2 in 2 if every adsorbate crowds every other), and wrongly in 3 of the 11 that didn't. It was off by 78 K (16%; +58 K) in 18 lowest reported temperatures of growth, against 47 K for guessing, and by 267 K (50%; +255 K) in 8 of decomposition, or 126 K (24%; +37 K) with graphite, against 86 K. Temperatures outside 50 to 650 °C count as those ends, and without graphite 9 of the 15 precursors didn't decompose below 650 °C. Most of the processes that grew the metal burn the ligands of Ru, Rh or Ir, and none confirms the model's growth from a chloride, or of a silicide or an aluminide. The model also missed our pass mark on published processes for Co, Cu, Ni, Pt, W and four nitrides, with no silicide or aluminide among them. They were listed beforehand, but the model was then changed after runs on closely related cycles, and a few weren't calculated. In rev-vdW-DF2 it grew the metal in 13 of 15 that did (7 if every adsorbate crowds every other, and 4 in RPBE), though two of those were only a Cu precursor's own decomposition. The count stayed at 13 until more of nitrogen's steps were added, which made it 14, but that came after these results had been seen, so the gain is no test. It grew the metal in just 2 of 12 more that had been set aside as poorer tests. It grew a conducting nitride in 2 of 10 that did, and only from 450 °C. Of 28 that gave an oxide, another nitride or nothing, it wrongly grew the conductor in 11 (4 with that crowding), and nothing in 14. With O₂ or O₃ as the only co-reactant, all 12 processes of Co, Cu, Ni and W really gave oxides, but it gave the metal in 7. It was off by a mean 122 K (23% of the absolute temperature; +89 K with its sign) in 11 lowest reported temperatures of growth, most of all on the nitrides, against 79 K for guessing their median. In 11 temperatures of decomposition, many only bounds and none on Cu or Ni, it was off by 264 K (51%; +264 K), or 135 K (26%; +84 K) with graphite, against 66 K. Those figures count as 650 °C the 2 that didn't grow below that, and the 7 that didn't decompose (1 with graphite)."], "members": [{"member": "Pt(CH2CHCH2)2", "note": "None up to 923 K in RPBE. With shared crowding, none. The cycles already deposit from 348 K in rev-vdW-DF2 (solid C), 348 K in r²SCAN+rVV10 (solid C), 323 K in optB88-vdW (solid C) and 323 K in RPBE (solid C), and only the favouring of that solid keeps this from counting. How much of it would form wasn't calculated. At 325 °C rev-vdW-DF2 favours solid C after Pt(CH2CHCH2)2, by 1.39 eV an atom; and PtO2 after O3, by 0.65 eV an atom. The model keeps such atoms on top, for another dose to remove, so a real film may be less pure, or that solid. As the precursor lands, a ligand already lets go of much of its hold on the metal, so its binding includes that, and its first barriers aren't those of the whole molecule. Whether a search finds such a form is partly chance, and can make similar precursors' binding differ by over 2 eV. The precursor's carbon has no sink in the model's main runs, so any that stays shuts the face, and limits the growth by assumption. A lack of deposition by the precursor alone, or a window's upper end, is therefore no sign that it's stable. In the other limit, if its carbon can also become graphite with no barrier, which may be too easy, the precursor alone first goes on depositing at 50 °C in rev-vdW-DF2. Only bare C atoms and chains become graphite, so any other fragments can jam the face, and delay that by over 100 K. PtO2 leaves as fast as its vapour pressure in the model allows at 425 to 650 °C in rev-vdW-DF2; 625 to 650 °C in r²SCAN+rVV10; 450 to 650 °C in optB88-vdW; 75 to 300 °C in RPBE. That rate is an upper bound, and the pressure can be several powers of ten off, so any etching, onset or end of growth there is unsure. Growth counts as self-limited at 250 to 325 °C in rev-vdW-DF2; 300 to 400 °C in r²SCAN+rVV10; 300 °C in optB88-vdW, though it's unlimited at a lower temperature. Only thresholds tell the two apart, so it may still rise in step with the dose. At 75 °C in rev-vdW-DF2; 50 °C in RPBE the cycles don't settle, but swing, and their mean is given. Such swings need the model's uniform layer, and may not be real. Up to 400 °C the film is etched as PtO2 in only some functionals (125 to 400 °C in RPBE), so that may be their error. At 125 °C that gas's vapour pressure is about 1e-23 Pa in rev-vdW-DF2, 1e-33 Pa in r²SCAN+rVV10, 1e-24 Pa in optB88-vdW and 1e-4 Pa in RPBE. Near or below the simulated amounts of O*, DFT's layers rebuild the face or react, so their saturation is unsure, and a real face may go on reacting.", "rev-vdW-DF2": 573.0, "r²SCAN+rVV10": 673.0, "optB88-vdW": 573.0}, {"member": "Pt(CH3)2(CO)2", "note": "None up to 923 K in RPBE. Perhaps lower in rev-vdW-DF2, r²SCAN+rVV10 and optB88-vdW. With shared crowding, 398 K. The cycles already deposit from 323 K in RPBE (solid C), and only the favouring of that solid keeps this from counting. How much of it would form wasn't calculated. At 100 °C rev-vdW-DF2 favours solid C after Pt(CH3)2(CO)2, by 1.50 eV an atom; and PtO2 after O3, by 0.88 eV an atom. The model keeps such atoms on top, for another dose to remove, so a real film may be less pure, or that solid. The precursor's carbon has no sink in the model's main runs, so any that stays shuts the face, and limits the growth by assumption. A lack of deposition by the precursor alone, or a window's upper end, is therefore no sign that it's stable. In the other limit, if its carbon can also become graphite with no barrier, which may be too easy, the precursor alone first goes on depositing at 125 °C in rev-vdW-DF2. Only bare C atoms and chains become graphite, so any other fragments can jam the face, and delay that by over 100 K. PtO2 leaves as fast as its vapour pressure in the model allows at 425 to 650 °C in rev-vdW-DF2; 625 to 650 °C in r²SCAN+rVV10; 450 to 650 °C in optB88-vdW; 75 to 300 °C in RPBE. That rate is an upper bound, and the pressure can be several powers of ten off, so any etching, onset or end of growth there is unsure. Up to 400 °C the film is etched as PtO2 in only some functionals (125 to 400 °C in RPBE), so that may be their error. At 125 °C that gas's vapour pressure is about 1e-23 Pa in rev-vdW-DF2, 1e-33 Pa in r²SCAN+rVV10, 1e-24 Pa in optB88-vdW and 1e-4 Pa in RPBE. Near or below the simulated amounts of O*, DFT's layers rebuild the face or react, so their saturation is unsure, and a real face may go on reacting.", "rev-vdW-DF2": 323.0, "r²SCAN+rVV10": 323.0, "optB88-vdW": 323.0}, {"member": "Pt(CH3)2(cod)", "note": "None up to 923 K in RPBE. With shared crowding, 448 K. The cycles already deposit from 448 K in rev-vdW-DF2 (solid Pt3O4) and 448 K in optB88-vdW (solid Pt3O4), and only the favouring of that solid keeps this from counting. How much of it would form wasn't calculated. At 300 °C rev-vdW-DF2 favours solid C after Pt(CH3)2(cod), by 1.04 eV an atom; and PtO2 after O3, by 0.67 eV an atom. The model keeps such atoms on top, for another dose to remove, so a real film may be less pure, or that solid. Its outcome depends on steps whose tops weren't found. As the precursor lands, a ligand already lets go of much of its hold on the metal, so its binding includes that, and its first barriers aren't those of the whole molecule. Whether a search finds such a form is partly chance, and can make similar precursors' binding differ by over 2 eV. The precursor's carbon has no sink in the model's main runs, so any that stays shuts the face, and limits the growth by assumption. A lack of deposition by the precursor alone, or a window's upper end, is therefore no sign that it's stable. In the other limit, if its carbon can also become graphite with no barrier, which may be too easy, the precursor alone first goes on depositing at 450 °C in rev-vdW-DF2. Only bare C atoms and chains become graphite, so any other fragments can jam the face, and delay that by over 100 K. PtO2 leaves as fast as its vapour pressure in the model allows at 425 to 650 °C in rev-vdW-DF2; 625 to 650 °C in r²SCAN+rVV10; 450 to 650 °C in optB88-vdW; 75 to 300 °C in RPBE. That rate is an upper bound, and the pressure can be several powers of ten off, so any etching, onset or end of growth there is unsure. At 150 °C in optB88-vdW the cycles don't settle, but swing, and their mean is given. Such swings need the model's uniform layer, and may not be real. Up to 400 °C the film is etched as PtO2 in only some functionals (100 to 400 °C in RPBE), so that may be their error. At 100 °C that gas's vapour pressure is about 1e-25 Pa in rev-vdW-DF2, 1e-36 Pa in r²SCAN+rVV10, 1e-27 Pa in optB88-vdW and 1e-5 Pa in RPBE. Near or below the simulated amounts of O*, DFT's layers rebuild the face or react, so their saturation is unsure, and a real face may go on reacting.", "rev-vdW-DF2": 473.0, "r²SCAN+rVV10": 448.0, "optB88-vdW": 473.0}, {"member": "Pt(CH3)3Cp", "note": "None up to 923 K in RPBE. With shared crowding, 448 K. The cycles already deposit from 348 K in r²SCAN+rVV10 (solid PtO2), and only the favouring of that solid keeps this from counting. How much of it would form wasn't calculated. At 250 °C rev-vdW-DF2 favours solid C after Pt(CH3)3Cp, by 0.96 eV an atom; and PtO2 after O3, by 0.72 eV an atom. The model keeps such atoms on top, for another dose to remove, so a real film may be less pure, or that solid. As the precursor lands, a ligand already lets go of much of its hold on the metal, so its binding includes that, and its first barriers aren't those of the whole molecule. Whether a search finds such a form is partly chance, and can make similar precursors' binding differ by over 2 eV. The precursor's carbon has no sink in the model's main runs, so any that stays shuts the face, and limits the growth by assumption. A lack of deposition by the precursor alone, or a window's upper end, is therefore no sign that it's stable. In the other limit, if its carbon can also become graphite with no barrier, which may be too easy, the precursor alone first goes on depositing at 425 °C in rev-vdW-DF2. Only bare C atoms and chains become graphite, so any other fragments can jam the face, and delay that by over 100 K. PtO2 leaves as fast as its vapour pressure in the model allows at 425 to 650 °C in rev-vdW-DF2; 625 to 650 °C in r²SCAN+rVV10; 450 to 650 °C in optB88-vdW; 75 to 300 °C in RPBE. That rate is an upper bound, and the pressure can be several powers of ten off, so any etching, onset or end of growth there is unsure. Up to 400 °C the film is etched as PtO2 in only some functionals (100 to 400 °C in RPBE), so that may be their error. At 100 °C that gas's vapour pressure is about 1e-25 Pa in rev-vdW-DF2, 1e-36 Pa in r²SCAN+rVV10, 1e-27 Pa in optB88-vdW and 1e-5 Pa in RPBE. Near or below the simulated amounts of O*, DFT's layers rebuild the face or react, so their saturation is unsure, and a real face may go on reacting.", "rev-vdW-DF2": 373.0, "r²SCAN+rVV10": 373.0, "optB88-vdW": 398.0}, {"member": "Pt(MeCp)(CH3)3", "note": "None up to 923 K in RPBE. With shared crowding, 548 K. The cycles already deposit from 323 K in rev-vdW-DF2 (solid PtO2), 323 K in r²SCAN+rVV10 (solid PtO2) and 323 K in optB88-vdW (solid Pt3O4), and only the favouring of that solid keeps this from counting. How much of it would form wasn't calculated. At 275 °C rev-vdW-DF2 favours solid C after Pt(MeCp)(CH3)3, by 0.96 eV an atom; and PtO2 after O3, by 0.70 eV an atom. The model keeps such atoms on top, for another dose to remove, so a real film may be less pure, or that solid. Its outcome depends on steps whose tops weren't found. The precursor's carbon has no sink in the model's main runs, so any that stays shuts the face, and limits the growth by assumption. A lack of deposition by the precursor alone, or a window's upper end, is therefore no sign that it's stable. In the other limit, if its carbon can also become graphite with no barrier, which may be too easy, the precursor alone first goes on depositing at 425 °C in rev-vdW-DF2. Only bare C atoms and chains become graphite, so any other fragments can jam the face, and delay that by over 100 K. PtO2 leaves as fast as its vapour pressure in the model allows at 425 to 650 °C in rev-vdW-DF2; 625 to 650 °C in r²SCAN+rVV10; 450 to 650 °C in optB88-vdW; 75 to 300 °C in RPBE. That rate is an upper bound, and the pressure can be several powers of ten off, so any etching, onset or end of growth there is unsure. Up to 400 °C the film is etched as PtO2 in only some functionals (100 to 400 °C in RPBE), so that may be their error. At 100 °C that gas's vapour pressure is about 1e-25 Pa in rev-vdW-DF2, 1e-36 Pa in r²SCAN+rVV10, 1e-27 Pa in optB88-vdW and 1e-5 Pa in RPBE. Near or below the simulated amounts of O*, DFT's layers rebuild the face or react, so their saturation is unsure, and a real face may go on reacting.", "rev-vdW-DF2": 398.0, "r²SCAN+rVV10": 423.0, "optB88-vdW": 348.0}, {"member": "Pt(PF3)4", "note": "None up to 923 K in RPBE. Perhaps lower in rev-vdW-DF2, r²SCAN+rVV10 and optB88-vdW. With shared crowding, 498 K. At 75 °C rev-vdW-DF2 favours solid PtO2 after O3, by 0.91 eV an atom. The model keeps such atoms on top, for another dose to remove, so a real film may be less pure, or that solid. PtO2 leaves as fast as its vapour pressure in the model allows at 425 to 650 °C in rev-vdW-DF2; 625 to 650 °C in r²SCAN+rVV10; 450 to 650 °C in optB88-vdW; 75 to 300 °C in RPBE. That rate is an upper bound, and the pressure can be several powers of ten off, so any etching, onset or end of growth there is unsure. Up to 400 °C the film is etched as PtO2 in only some functionals (100 to 400 °C in RPBE), so that may be their error. At 100 °C that gas's vapour pressure is about 1e-25 Pa in rev-vdW-DF2, 1e-36 Pa in r²SCAN+rVV10, 1e-27 Pa in optB88-vdW and 1e-5 Pa in RPBE. Near or below the simulated amounts of O*, DFT's layers rebuild the face or react, so their saturation is unsure, and a real face may go on reacting.", "rev-vdW-DF2": 323.0, "r²SCAN+rVV10": 323.0, "optB88-vdW": 323.0}, {"member": "Pt(acac)2", "note": "None up to 923 K in RPBE. With shared crowding, 548 K. The cycles already deposit from 423 K in r²SCAN+rVV10 (solid Pt3O4), and only the favouring of that solid keeps this from counting. How much of it would form wasn't calculated. At 300 °C rev-vdW-DF2 favours solid C after Pt(acac)2, by 1.09 eV an atom; and PtO2 after O3, by 0.67 eV an atom. The model keeps such atoms on top, for another dose to remove, so a real film may be less pure, or that solid. The precursor's carbon has no sink in the model's main runs, so any that stays shuts the face, and limits the growth by assumption. A lack of deposition by the precursor alone, or a window's upper end, is therefore no sign that it's stable. Only bare C atoms and chains become graphite, so any other fragments can jam the face, and delay that by over 100 K. PtO2 leaves as fast as its vapour pressure in the model allows at 425 to 650 °C in rev-vdW-DF2; 625 to 650 °C in r²SCAN+rVV10; 450 to 650 °C in optB88-vdW; 75 to 300 °C in RPBE. That rate is an upper bound, and the pressure can be several powers of ten off, so any etching, onset or end of growth there is unsure. Up to 400 °C the film is etched as PtO2 in only some functionals (100 to 400 °C in RPBE), so that may be their error. At 100 °C that gas's vapour pressure is about 1e-25 Pa in rev-vdW-DF2, 1e-36 Pa in r²SCAN+rVV10, 1e-27 Pa in optB88-vdW and 1e-5 Pa in RPBE. Near or below the simulated amounts of O*, DFT's layers rebuild the face or react, so their saturation is unsure, and a real face may go on reacting.", "rev-vdW-DF2": 448.0, "r²SCAN+rVV10": 448.0, "optB88-vdW": 473.0}], "agreement": {"all methods": {"on_each_member's_sign": {"agree": 7, "disagree": 0}, "on_each_pair's_order": {"agree": 14, "disagree": 1, "too_close_to_tell": 6}}, "r²SCAN+rVV10 against rev-vdW-DF2": {"on_each_member's_sign": {"agree": 7, "disagree": 0}, "on_each_pair's_order": {"agree": 16, "disagree": 0, "too_close_to_tell": 5}, "mean_difference": 14.3, "mean_absolute_difference_as_percent_of_the_mean_size": 5.2, "mean_absolute_difference_in_changes_between_members_as_percent_of_their_mean_size": 37.8}, "optB88-vdW against rev-vdW-DF2": {"on_each_member's_sign": {"agree": 7, "disagree": 0}, "on_each_pair's_order": {"agree": 16, "disagree": 0, "too_close_to_tell": 5}, "mean_difference": 0.0, "mean_absolute_difference_as_percent_of_the_mean_size": 3.4, "mean_absolute_difference_in_changes_between_members_as_percent_of_their_mean_size": 24.4}}}, {"quantity": "the lowest temperature at which the precursor by itself goes on depositing its metal, or a carbide, nitride, oxide or phosphide of it, in K", "methods_and_checks": ["Our own mean-field simulations of thermal ALD on one face of the film, every 25 °C from 50 to 650 °C, with rate constants from plane-wave DFT: rev-vdW-DF2's structures and vibrations, and each functional's single points. Doses are 10 Pa of the precursor for 2 s and 100 Pa of each co-reactant for 10 s. optB88-vdW is close kin to rev-vdW-DF2, and RPBE has no dispersion, which can give a molecule a false barrier to landing. The model has only the film's own surface and buries free carbon only where a quantity says so, so it can miss the decomposition that ends a real window. It assumes that by-products never return, so that an uphill cycle can run, that a dose of Si or B limits itself, and that just one layer of a compound film can react in a cycle, and mixes freely. It also assumes that H and a co-reactant's own species don't crowd the precursor's, though in DFT's layers they do. Many windows rest on that, so a note gives rev-vdW-DF2's value with shared crowding where it differs. Each cycle has its own list of steps, whose choice can change a carbon-bearing precursor's growth hundreds of times, and decide whether there is any. A full layer can jam, since a step's products need their whole size in it, which can give a false lack of growth. Growth can be very sensitive to those sizes: making one residue 7% smaller cut one cycle's a hundredfold, and giving fragments that differ only in H their own sizes, in place of one, moved some onsets by over 200 K, in several functionals alike. Growth counts as the film's where it's near its composition, the precursor doesn't go on depositing with its residues, and no one foreign solid stays favoured, with over one atom a nm² of its foreign elements on the face, through all the doses (in unlimited growth, the precursor's) of the last cycle, or of most of the last ones where they swing. One usually is after some dose, so a real film may be impure. Growth doesn't count as self-limited where a longer dose of the precursor, or of a co-reactant with Al or Zn, was found to raise the deposit steeply, to several layers. All four functionals put every checked deposition from a halide, a carbonyl or RuO4 too far uphill, by about half of its enthalpy's mean size, so a lack of growth, or etching, may be false even where they agree. This model missed our pass mark against published processes (70% of each outcome right, and temperatures within 50 K, better than guessing their median and 75% in order). So did an earlier version, whose cases guided its changes. It ran at its own doses, on flat faces, and is fitted to no case, but wasn't built blind to any. Growth counted, self-limited or not, at any temperature that the paper tried, unless one foreign solid stayed favoured. The figures are rev-vdW-DF2's. Its new cases are too few for a pass. Of 6 processes that grew the metal, it grew it in 3, but all of those are just old cases with one more dose. In 6 that grew an oxide or a nitride, it grew no metal, but nothing else either. For 7 precursors, its temperatures of decomposition were a mean 219 K from the published ones (42% of the absolute temperature; +162 K with its sign), or 120 K (23%; +40 K) if their carbon can become graphite, against 85 K for guessing their median. Many of the published ones are only upper bounds, and one is disputed. On the old cases, which are no test of the changes, it grew the metal in 19 of the 24 that did (RPBE in 4, and rev-vdW-DF2 in 2 if every adsorbate crowds every other), and wrongly in 3 of the 11 that didn't. It was off by 78 K (16%; +58 K) in 18 lowest reported temperatures of growth, against 47 K for guessing, and by 267 K (50%; +255 K) in 8 of decomposition, or 126 K (24%; +37 K) with graphite, against 86 K. Temperatures outside 50 to 650 °C count as those ends, and without graphite 9 of the 15 precursors didn't decompose below 650 °C. Most of the processes that grew the metal burn the ligands of Ru, Rh or Ir, and none confirms the model's growth from a chloride, or of a silicide or an aluminide. The model also missed our pass mark on published processes for Co, Cu, Ni, Pt, W and four nitrides, with no silicide or aluminide among them. They were listed beforehand, but the model was then changed after runs on closely related cycles, and a few weren't calculated. In rev-vdW-DF2 it grew the metal in 13 of 15 that did (7 if every adsorbate crowds every other, and 4 in RPBE), though two of those were only a Cu precursor's own decomposition. The count stayed at 13 until more of nitrogen's steps were added, which made it 14, but that came after these results had been seen, so the gain is no test. It grew the metal in just 2 of 12 more that had been set aside as poorer tests. It grew a conducting nitride in 2 of 10 that did, and only from 450 °C. Of 28 that gave an oxide, another nitride or nothing, it wrongly grew the conductor in 11 (4 with that crowding), and nothing in 14. With O₂ or O₃ as the only co-reactant, all 12 processes of Co, Cu, Ni and W really gave oxides, but it gave the metal in 7. It was off by a mean 122 K (23% of the absolute temperature; +89 K with its sign) in 11 lowest reported temperatures of growth, most of all on the nitrides, against 79 K for guessing their median. In 11 temperatures of decomposition, many only bounds and none on Cu or Ni, it was off by 264 K (51%; +264 K), or 135 K (26%; +84 K) with graphite, against 66 K. Those figures count as 650 °C the 2 that didn't grow below that, and the 7 that didn't decompose (1 with graphite)."], "members": [{"member": "Pt(CH2CHCH2)2", "note": "Perhaps lower in rev-vdW-DF2, r²SCAN+rVV10 and optB88-vdW. As the precursor lands, a ligand already lets go of much of its hold on the metal, so its binding includes that, and its first barriers aren't those of the whole molecule. Whether a search finds such a form is partly chance, and can make similar precursors' binding differ by over 2 eV. The precursor's carbon has no sink in the model's main runs, so any that stays shuts the face, and limits the growth by assumption. A lack of deposition by the precursor alone, or a window's upper end, is therefore no sign that it's stable. In the other limit, if its carbon can also become graphite with no barrier, which may be too easy, the precursor alone first goes on depositing at 50 °C in rev-vdW-DF2. Only bare C atoms and chains become graphite, so any other fragments can jam the face, and delay that by over 100 K.", "rev-vdW-DF2": 323.0, "r²SCAN+rVV10": 323.0, "optB88-vdW": 323.0, "RPBE": 473.0}, {"member": "Pt(CH3)2(CO)2", "note": "With shared crowding, 473 K. The precursor's carbon has no sink in the model's main runs, so any that stays shuts the face, and limits the growth by assumption. A lack of deposition by the precursor alone, or a window's upper end, is therefore no sign that it's stable. In the other limit, if its carbon can also become graphite with no barrier, which may be too easy, the precursor alone first goes on depositing at 125 °C in rev-vdW-DF2. Only bare C atoms and chains become graphite, so any other fragments can jam the face, and delay that by over 100 K. Near or below the simulated amounts of O*, DFT's layers rebuild the face or react, so their saturation is unsure, and a real face may go on reacting.", "rev-vdW-DF2": 398.0, "r²SCAN+rVV10": 398.0, "optB88-vdW": 398.0, "RPBE": 398.0}, {"member": "Pt(CH3)2(cod)", "note": "No temperature can be given in rev-vdW-DF2, r²SCAN+rVV10, optB88-vdW and RPBE. Its outcome depends on steps whose tops weren't found. As the precursor lands, a ligand already lets go of much of its hold on the metal, so its binding includes that, and its first barriers aren't those of the whole molecule. Whether a search finds such a form is partly chance, and can make similar precursors' binding differ by over 2 eV. The precursor's carbon has no sink in the model's main runs, so any that stays shuts the face, and limits the growth by assumption. A lack of deposition by the precursor alone, or a window's upper end, is therefore no sign that it's stable. In the other limit, if its carbon can also become graphite with no barrier, which may be too easy, the precursor alone first goes on depositing at 450 °C in rev-vdW-DF2. Only bare C atoms and chains become graphite, so any other fragments can jam the face, and delay that by over 100 K."}, {"member": "Pt(CH3)3Cp", "note": "No temperature can be given in rev-vdW-DF2, r²SCAN+rVV10 and RPBE. As the precursor lands, a ligand already lets go of much of its hold on the metal, so its binding includes that, and its first barriers aren't those of the whole molecule. Whether a search finds such a form is partly chance, and can make similar precursors' binding differ by over 2 eV. The precursor's carbon has no sink in the model's main runs, so any that stays shuts the face, and limits the growth by assumption. A lack of deposition by the precursor alone, or a window's upper end, is therefore no sign that it's stable. In the other limit, if its carbon can also become graphite with no barrier, which may be too easy, the precursor alone first goes on depositing at 425 °C in rev-vdW-DF2. Only bare C atoms and chains become graphite, so any other fragments can jam the face, and delay that by over 100 K.", "optB88-vdW": 923.0}, {"member": "Pt(MeCp)(CH3)3", "note": "No temperature can be given in rev-vdW-DF2, r²SCAN+rVV10 and RPBE. Its outcome depends on steps whose tops weren't found. The precursor's carbon has no sink in the model's main runs, so any that stays shuts the face, and limits the growth by assumption. A lack of deposition by the precursor alone, or a window's upper end, is therefore no sign that it's stable. In the other limit, if its carbon can also become graphite with no barrier, which may be too easy, the precursor alone first goes on depositing at 425 °C in rev-vdW-DF2. Only bare C atoms and chains become graphite, so any other fragments can jam the face, and delay that by over 100 K.", "optB88-vdW": 923.0}, {"member": "Pt(PF3)4", "note": "None up to 923 K in RPBE. Perhaps lower in rev-vdW-DF2, r²SCAN+rVV10 and optB88-vdW.", "rev-vdW-DF2": 323.0, "r²SCAN+rVV10": 323.0, "optB88-vdW": 323.0}, {"member": "Pt(acac)2", "note": "No temperature can be given in rev-vdW-DF2 and RPBE. The precursor's carbon has no sink in the model's main runs, so any that stays shuts the face, and limits the growth by assumption. A lack of deposition by the precursor alone, or a window's upper end, is therefore no sign that it's stable. Only bare C atoms and chains become graphite, so any other fragments can jam the face, and delay that by over 100 K. Near or below the simulated amounts of O*, DFT's layers rebuild the face or react, so their saturation is unsure, and a real face may go on reacting.", "r²SCAN+rVV10": 673.0, "optB88-vdW": 598.0}], "agreement": {"all methods but RPBE": {"on_each_member's_sign": {"agree": 4, "disagree": 0}, "on_each_pair's_order": {"agree": 5, "disagree": 0, "too_close_to_tell": 1}}, "all methods": {"on_each_member's_sign": {"agree": 4, "disagree": 0}, "on_each_pair's_order": {"agree": 4, "disagree": 1, "too_close_to_tell": 1}}, "r²SCAN+rVV10 against optB88-vdW": {"on_each_member's_sign": {"agree": 4, "disagree": 0}, "on_each_pair's_order": {"agree": 5, "disagree": 0, "too_close_to_tell": 1}, "mean_difference": 18.8, "mean_absolute_difference_as_percent_of_the_mean_size": 4.6}, "rev-vdW-DF2 against optB88-vdW": {"on_each_member's_sign": {"agree": 3, "disagree": 0}, "on_each_pair's_order": {"agree": 2, "disagree": 0, "too_close_to_tell": 1}, "mean_difference": 0.0, "mean_absolute_difference_as_percent_of_the_mean_size": 0.0, "mean_absolute_difference_in_changes_between_members_as_percent_of_their_mean_size": 0.0}, "RPBE against optB88-vdW": {"on_each_member's_sign": {"agree": 2, "disagree": 0}, "on_each_pair's_order": {"agree": 0, "disagree": 1}, "mean_absolute_difference_as_percent_of_the_mean_size": 20.8, "mean_absolute_difference_in_changes_between_members_as_percent_of_their_mean_size": 200.0}}}, {"quantity": "the lowest temperature at which one dose of the precursor by itself leaves a C atom a nm² in broken ligands, in K", "methods_and_checks": ["Our own mean-field simulations of thermal ALD on one face of the film, every 25 °C from 50 to 650 °C, with rate constants from plane-wave DFT: rev-vdW-DF2's structures and vibrations, and each functional's single points. Doses are 10 Pa of the precursor for 2 s and 100 Pa of each co-reactant for 10 s. optB88-vdW is close kin to rev-vdW-DF2, and RPBE has no dispersion, which can give a molecule a false barrier to landing. The model has only the film's own surface and buries free carbon only where a quantity says so, so it can miss the decomposition that ends a real window. It assumes that by-products never return, so that an uphill cycle can run, that a dose of Si or B limits itself, and that just one layer of a compound film can react in a cycle, and mixes freely. It also assumes that H and a co-reactant's own species don't crowd the precursor's, though in DFT's layers they do. Many windows rest on that, so a note gives rev-vdW-DF2's value with shared crowding where it differs. Each cycle has its own list of steps, whose choice can change a carbon-bearing precursor's growth hundreds of times, and decide whether there is any. A full layer can jam, since a step's products need their whole size in it, which can give a false lack of growth. Growth can be very sensitive to those sizes: making one residue 7% smaller cut one cycle's a hundredfold, and giving fragments that differ only in H their own sizes, in place of one, moved some onsets by over 200 K, in several functionals alike. Growth counts as the film's where it's near its composition, the precursor doesn't go on depositing with its residues, and no one foreign solid stays favoured, with over one atom a nm² of its foreign elements on the face, through all the doses (in unlimited growth, the precursor's) of the last cycle, or of most of the last ones where they swing. One usually is after some dose, so a real film may be impure. Growth doesn't count as self-limited where a longer dose of the precursor, or of a co-reactant with Al or Zn, was found to raise the deposit steeply, to several layers. All four functionals put every checked deposition from a halide, a carbonyl or RuO4 too far uphill, by about half of its enthalpy's mean size, so a lack of growth, or etching, may be false even where they agree. This model missed our pass mark against published processes (70% of each outcome right, and temperatures within 50 K, better than guessing their median and 75% in order). So did an earlier version, whose cases guided its changes. It ran at its own doses, on flat faces, and is fitted to no case, but wasn't built blind to any. Growth counted, self-limited or not, at any temperature that the paper tried, unless one foreign solid stayed favoured. The figures are rev-vdW-DF2's. Its new cases are too few for a pass. Of 6 processes that grew the metal, it grew it in 3, but all of those are just old cases with one more dose. In 6 that grew an oxide or a nitride, it grew no metal, but nothing else either. For 7 precursors, its temperatures of decomposition were a mean 219 K from the published ones (42% of the absolute temperature; +162 K with its sign), or 120 K (23%; +40 K) if their carbon can become graphite, against 85 K for guessing their median. Many of the published ones are only upper bounds, and one is disputed. On the old cases, which are no test of the changes, it grew the metal in 19 of the 24 that did (RPBE in 4, and rev-vdW-DF2 in 2 if every adsorbate crowds every other), and wrongly in 3 of the 11 that didn't. It was off by 78 K (16%; +58 K) in 18 lowest reported temperatures of growth, against 47 K for guessing, and by 267 K (50%; +255 K) in 8 of decomposition, or 126 K (24%; +37 K) with graphite, against 86 K. Temperatures outside 50 to 650 °C count as those ends, and without graphite 9 of the 15 precursors didn't decompose below 650 °C. Most of the processes that grew the metal burn the ligands of Ru, Rh or Ir, and none confirms the model's growth from a chloride, or of a silicide or an aluminide. The model also missed our pass mark on published processes for Co, Cu, Ni, Pt, W and four nitrides, with no silicide or aluminide among them. They were listed beforehand, but the model was then changed after runs on closely related cycles, and a few weren't calculated. In rev-vdW-DF2 it grew the metal in 13 of 15 that did (7 if every adsorbate crowds every other, and 4 in RPBE), though two of those were only a Cu precursor's own decomposition. The count stayed at 13 until more of nitrogen's steps were added, which made it 14, but that came after these results had been seen, so the gain is no test. It grew the metal in just 2 of 12 more that had been set aside as poorer tests. It grew a conducting nitride in 2 of 10 that did, and only from 450 °C. Of 28 that gave an oxide, another nitride or nothing, it wrongly grew the conductor in 11 (4 with that crowding), and nothing in 14. With O₂ or O₃ as the only co-reactant, all 12 processes of Co, Cu, Ni and W really gave oxides, but it gave the metal in 7. It was off by a mean 122 K (23% of the absolute temperature; +89 K with its sign) in 11 lowest reported temperatures of growth, most of all on the nitrides, against 79 K for guessing their median. In 11 temperatures of decomposition, many only bounds and none on Cu or Ni, it was off by 264 K (51%; +264 K), or 135 K (26%; +84 K) with graphite, against 66 K. Those figures count as 650 °C the 2 that didn't grow below that, and the 7 that didn't decompose (1 with graphite)."], "members": [{"member": "Pt(CH2CHCH2)2", "note": "Perhaps lower in rev-vdW-DF2, r²SCAN+rVV10 and optB88-vdW. As the precursor lands, a ligand already lets go of much of its hold on the metal, so its binding includes that, and its first barriers aren't those of the whole molecule. Whether a search finds such a form is partly chance, and can make similar precursors' binding differ by over 2 eV. The precursor's carbon has no sink in the model's main runs, so any that stays shuts the face, and limits the growth by assumption. A lack of deposition by the precursor alone, or a window's upper end, is therefore no sign that it's stable. In the other limit, if its carbon can also become graphite with no barrier, which may be too easy, the precursor alone first goes on depositing at 50 °C in rev-vdW-DF2. Only bare C atoms and chains become graphite, so any other fragments can jam the face, and delay that by over 100 K.", "rev-vdW-DF2": 323.0, "r²SCAN+rVV10": 323.0, "optB88-vdW": 323.0, "RPBE": 348.0}, {"member": "Pt(CH3)2(CO)2", "note": "Perhaps lower in rev-vdW-DF2, r²SCAN+rVV10, optB88-vdW and RPBE. The precursor's carbon has no sink in the model's main runs, so any that stays shuts the face, and limits the growth by assumption. A lack of deposition by the precursor alone, or a window's upper end, is therefore no sign that it's stable. In the other limit, if its carbon can also become graphite with no barrier, which may be too easy, the precursor alone first goes on depositing at 125 °C in rev-vdW-DF2. Only bare C atoms and chains become graphite, so any other fragments can jam the face, and delay that by over 100 K. Near or below the simulated amounts of O*, DFT's layers rebuild the face or react, so their saturation is unsure, and a real face may go on reacting.", "rev-vdW-DF2": 323.0, "r²SCAN+rVV10": 323.0, "optB88-vdW": 323.0, "RPBE": 323.0}, {"member": "Pt(CH3)2(cod)", "note": "None up to 923 K in RPBE. Perhaps lower in rev-vdW-DF2, r²SCAN+rVV10 and optB88-vdW. Its outcome depends on steps whose tops weren't found. As the precursor lands, a ligand already lets go of much of its hold on the metal, so its binding includes that, and its first barriers aren't those of the whole molecule. Whether a search finds such a form is partly chance, and can make similar precursors' binding differ by over 2 eV. The precursor's carbon has no sink in the model's main runs, so any that stays shuts the face, and limits the growth by assumption. A lack of deposition by the precursor alone, or a window's upper end, is therefore no sign that it's stable. In the other limit, if its carbon can also become graphite with no barrier, which may be too easy, the precursor alone first goes on depositing at 450 °C in rev-vdW-DF2. Only bare C atoms and chains become graphite, so any other fragments can jam the face, and delay that by over 100 K.", "rev-vdW-DF2": 323.0, "r²SCAN+rVV10": 323.0, "optB88-vdW": 323.0}, {"member": "Pt(CH3)3Cp", "note": "None up to 923 K in RPBE. Perhaps lower in rev-vdW-DF2, r²SCAN+rVV10 and optB88-vdW. As the precursor lands, a ligand already lets go of much of its hold on the metal, so its binding includes that, and its first barriers aren't those of the whole molecule. Whether a search finds such a form is partly chance, and can make similar precursors' binding differ by over 2 eV. The precursor's carbon has no sink in the model's main runs, so any that stays shuts the face, and limits the growth by assumption. A lack of deposition by the precursor alone, or a window's upper end, is therefore no sign that it's stable. In the other limit, if its carbon can also become graphite with no barrier, which may be too easy, the precursor alone first goes on depositing at 425 °C in rev-vdW-DF2. Only bare C atoms and chains become graphite, so any other fragments can jam the face, and delay that by over 100 K.", "rev-vdW-DF2": 323.0, "r²SCAN+rVV10": 323.0, "optB88-vdW": 323.0}, {"member": "Pt(MeCp)(CH3)3", "note": "None up to 923 K in RPBE. Perhaps lower in rev-vdW-DF2, r²SCAN+rVV10 and optB88-vdW. Its outcome depends on steps whose tops weren't found. The precursor's carbon has no sink in the model's main runs, so any that stays shuts the face, and limits the growth by assumption. A lack of deposition by the precursor alone, or a window's upper end, is therefore no sign that it's stable. In the other limit, if its carbon can also become graphite with no barrier, which may be too easy, the precursor alone first goes on depositing at 425 °C in rev-vdW-DF2. Only bare C atoms and chains become graphite, so any other fragments can jam the face, and delay that by over 100 K.", "rev-vdW-DF2": 323.0, "r²SCAN+rVV10": 323.0, "optB88-vdW": 323.0}, {"member": "Pt(acac)2", "note": "None up to 923 K in RPBE. Perhaps lower in rev-vdW-DF2, r²SCAN+rVV10 and optB88-vdW. The precursor's carbon has no sink in the model's main runs, so any that stays shuts the face, and limits the growth by assumption. A lack of deposition by the precursor alone, or a window's upper end, is therefore no sign that it's stable. Only bare C atoms and chains become graphite, so any other fragments can jam the face, and delay that by over 100 K. Near or below the simulated amounts of O*, DFT's layers rebuild the face or react, so their saturation is unsure, and a real face may go on reacting.", "rev-vdW-DF2": 323.0, "r²SCAN+rVV10": 323.0, "optB88-vdW": 323.0}], "agreement": {"all methods but RPBE": {"on_each_member's_sign": {"agree": 6, "disagree": 0}, "on_each_pair's_order": {"agree": 0, "disagree": 0, "too_close_to_tell": 15}}, "all methods": {"on_each_member's_sign": {"agree": 6, "disagree": 0}, "on_each_pair's_order": {"agree": 0, "disagree": 0, "too_close_to_tell": 15}}, "r²SCAN+rVV10 against rev-vdW-DF2": {"on_each_member's_sign": {"agree": 6, "disagree": 0}, "on_each_pair's_order": {"agree": 0, "disagree": 0, "too_close_to_tell": 15}, "mean_difference": 0.0, "mean_absolute_difference_as_percent_of_the_mean_size": 0.0, "mean_absolute_difference_in_changes_between_members_as_percent_of_their_mean_size": null}, "optB88-vdW against rev-vdW-DF2": {"on_each_member's_sign": {"agree": 6, "disagree": 0}, "on_each_pair's_order": {"agree": 0, "disagree": 0, "too_close_to_tell": 15}, "mean_difference": 0.0, "mean_absolute_difference_as_percent_of_the_mean_size": 0.0, "mean_absolute_difference_in_changes_between_members_as_percent_of_their_mean_size": null}, "RPBE against rev-vdW-DF2": {"on_each_member's_sign": {"agree": 2, "disagree": 0}, "on_each_pair's_order": {"agree": 0, "disagree": 0, "too_close_to_tell": 1}, "mean_difference": 12.5, "mean_absolute_difference_as_percent_of_the_mean_size": 3.9, "mean_absolute_difference_in_changes_between_members_as_percent_of_their_mean_size": null}}}, {"quantity": "the lowest temperature at which the precursor by itself goes on depositing if its carbon can also become graphite with no barrier, in K", "methods_and_checks": ["Our own mean-field simulations of thermal ALD on one face of the film, every 25 °C from 50 to 650 °C, with rate constants from plane-wave DFT: rev-vdW-DF2's structures and vibrations, and each functional's single points. Doses are 10 Pa of the precursor for 2 s and 100 Pa of each co-reactant for 10 s. optB88-vdW is close kin to rev-vdW-DF2, and RPBE has no dispersion, which can give a molecule a false barrier to landing. The model has only the film's own surface and buries free carbon only where a quantity says so, so it can miss the decomposition that ends a real window. It assumes that by-products never return, so that an uphill cycle can run, that a dose of Si or B limits itself, and that just one layer of a compound film can react in a cycle, and mixes freely. It also assumes that H and a co-reactant's own species don't crowd the precursor's, though in DFT's layers they do. Many windows rest on that, so a note gives rev-vdW-DF2's value with shared crowding where it differs. Each cycle has its own list of steps, whose choice can change a carbon-bearing precursor's growth hundreds of times, and decide whether there is any. A full layer can jam, since a step's products need their whole size in it, which can give a false lack of growth. Growth can be very sensitive to those sizes: making one residue 7% smaller cut one cycle's a hundredfold, and giving fragments that differ only in H their own sizes, in place of one, moved some onsets by over 200 K, in several functionals alike. Growth counts as the film's where it's near its composition, the precursor doesn't go on depositing with its residues, and no one foreign solid stays favoured, with over one atom a nm² of its foreign elements on the face, through all the doses (in unlimited growth, the precursor's) of the last cycle, or of most of the last ones where they swing. One usually is after some dose, so a real film may be impure. Growth doesn't count as self-limited where a longer dose of the precursor, or of a co-reactant with Al or Zn, was found to raise the deposit steeply, to several layers. All four functionals put every checked deposition from a halide, a carbonyl or RuO4 too far uphill, by about half of its enthalpy's mean size, so a lack of growth, or etching, may be false even where they agree. This model missed our pass mark against published processes (70% of each outcome right, and temperatures within 50 K, better than guessing their median and 75% in order). So did an earlier version, whose cases guided its changes. It ran at its own doses, on flat faces, and is fitted to no case, but wasn't built blind to any. Growth counted, self-limited or not, at any temperature that the paper tried, unless one foreign solid stayed favoured. The figures are rev-vdW-DF2's. Its new cases are too few for a pass. Of 6 processes that grew the metal, it grew it in 3, but all of those are just old cases with one more dose. In 6 that grew an oxide or a nitride, it grew no metal, but nothing else either. For 7 precursors, its temperatures of decomposition were a mean 219 K from the published ones (42% of the absolute temperature; +162 K with its sign), or 120 K (23%; +40 K) if their carbon can become graphite, against 85 K for guessing their median. Many of the published ones are only upper bounds, and one is disputed. On the old cases, which are no test of the changes, it grew the metal in 19 of the 24 that did (RPBE in 4, and rev-vdW-DF2 in 2 if every adsorbate crowds every other), and wrongly in 3 of the 11 that didn't. It was off by 78 K (16%; +58 K) in 18 lowest reported temperatures of growth, against 47 K for guessing, and by 267 K (50%; +255 K) in 8 of decomposition, or 126 K (24%; +37 K) with graphite, against 86 K. Temperatures outside 50 to 650 °C count as those ends, and without graphite 9 of the 15 precursors didn't decompose below 650 °C. Most of the processes that grew the metal burn the ligands of Ru, Rh or Ir, and none confirms the model's growth from a chloride, or of a silicide or an aluminide. The model also missed our pass mark on published processes for Co, Cu, Ni, Pt, W and four nitrides, with no silicide or aluminide among them. They were listed beforehand, but the model was then changed after runs on closely related cycles, and a few weren't calculated. In rev-vdW-DF2 it grew the metal in 13 of 15 that did (7 if every adsorbate crowds every other, and 4 in RPBE), though two of those were only a Cu precursor's own decomposition. The count stayed at 13 until more of nitrogen's steps were added, which made it 14, but that came after these results had been seen, so the gain is no test. It grew the metal in just 2 of 12 more that had been set aside as poorer tests. It grew a conducting nitride in 2 of 10 that did, and only from 450 °C. Of 28 that gave an oxide, another nitride or nothing, it wrongly grew the conductor in 11 (4 with that crowding), and nothing in 14. With O₂ or O₃ as the only co-reactant, all 12 processes of Co, Cu, Ni and W really gave oxides, but it gave the metal in 7. It was off by a mean 122 K (23% of the absolute temperature; +89 K with its sign) in 11 lowest reported temperatures of growth, most of all on the nitrides, against 79 K for guessing their median. In 11 temperatures of decomposition, many only bounds and none on Cu or Ni, it was off by 264 K (51%; +264 K), or 135 K (26%; +84 K) with graphite, against 66 K. Those figures count as 650 °C the 2 that didn't grow below that, and the 7 that didn't decompose (1 with graphite)."], "members": [{"member": "Pt(CH2CHCH2)2", "note": "Perhaps lower in rev-vdW-DF2, r²SCAN+rVV10 and optB88-vdW. As the precursor lands, a ligand already lets go of much of its hold on the metal, so its binding includes that, and its first barriers aren't those of the whole molecule. Whether a search finds such a form is partly chance, and can make similar precursors' binding differ by over 2 eV. The precursor's carbon has no sink in the model's main runs, so any that stays shuts the face, and limits the growth by assumption. A lack of deposition by the precursor alone, or a window's upper end, is therefore no sign that it's stable. In the other limit, if its carbon can also become graphite with no barrier, which may be too easy, the precursor alone first goes on depositing at 50 °C in rev-vdW-DF2. Only bare C atoms and chains become graphite, so any other fragments can jam the face, and delay that by over 100 K.", "rev-vdW-DF2": 323.0, "r²SCAN+rVV10": 323.0, "optB88-vdW": 323.0, "RPBE": 473.0}, {"member": "Pt(CH3)2(CO)2", "note": "With shared crowding, 473 K. The precursor's carbon has no sink in the model's main runs, so any that stays shuts the face, and limits the growth by assumption. A lack of deposition by the precursor alone, or a window's upper end, is therefore no sign that it's stable. In the other limit, if its carbon can also become graphite with no barrier, which may be too easy, the precursor alone first goes on depositing at 125 °C in rev-vdW-DF2. Only bare C atoms and chains become graphite, so any other fragments can jam the face, and delay that by over 100 K. Near or below the simulated amounts of O*, DFT's layers rebuild the face or react, so their saturation is unsure, and a real face may go on reacting.", "rev-vdW-DF2": 398.0, "r²SCAN+rVV10": 398.0, "optB88-vdW": 398.0, "RPBE": 398.0}, {"member": "Pt(CH3)2(cod)", "note": "No temperature can be given in RPBE. With shared crowding, 673 K. Its outcome depends on steps whose tops weren't found. As the precursor lands, a ligand already lets go of much of its hold on the metal, so its binding includes that, and its first barriers aren't those of the whole molecule. Whether a search finds such a form is partly chance, and can make similar precursors' binding differ by over 2 eV. The precursor's carbon has no sink in the model's main runs, so any that stays shuts the face, and limits the growth by assumption. A lack of deposition by the precursor alone, or a window's upper end, is therefore no sign that it's stable. In the other limit, if its carbon can also become graphite with no barrier, which may be too easy, the precursor alone first goes on depositing at 450 °C in rev-vdW-DF2. Only bare C atoms and chains become graphite, so any other fragments can jam the face, and delay that by over 100 K.", "rev-vdW-DF2": 723.0, "r²SCAN+rVV10": 773.0, "optB88-vdW": 673.0}, {"member": "Pt(CH3)3Cp", "note": "No temperature can be given in RPBE. With shared crowding, 723 K. As the precursor lands, a ligand already lets go of much of its hold on the metal, so its binding includes that, and its first barriers aren't those of the whole molecule. Whether a search finds such a form is partly chance, and can make similar precursors' binding differ by over 2 eV. The precursor's carbon has no sink in the model's main runs, so any that stays shuts the face, and limits the growth by assumption. A lack of deposition by the precursor alone, or a window's upper end, is therefore no sign that it's stable. In the other limit, if its carbon can also become graphite with no barrier, which may be too easy, the precursor alone first goes on depositing at 425 °C in rev-vdW-DF2. Only bare C atoms and chains become graphite, so any other fragments can jam the face, and delay that by over 100 K.", "rev-vdW-DF2": 698.0, "r²SCAN+rVV10": 773.0, "optB88-vdW": 698.0}, {"member": "Pt(MeCp)(CH3)3", "note": "No temperature can be given in RPBE. With shared crowding, 673 K. Its outcome depends on steps whose tops weren't found. The precursor's carbon has no sink in the model's main runs, so any that stays shuts the face, and limits the growth by assumption. A lack of deposition by the precursor alone, or a window's upper end, is therefore no sign that it's stable. In the other limit, if its carbon can also become graphite with no barrier, which may be too easy, the precursor alone first goes on depositing at 425 °C in rev-vdW-DF2. Only bare C atoms and chains become graphite, so any other fragments can jam the face, and delay that by over 100 K.", "rev-vdW-DF2": 698.0, "r²SCAN+rVV10": 748.0, "optB88-vdW": 498.0}, {"member": "Pt(acac)2", "note": "No temperature can be given in RPBE. With shared crowding, 473 K. The precursor's carbon has no sink in the model's main runs, so any that stays shuts the face, and limits the growth by assumption. A lack of deposition by the precursor alone, or a window's upper end, is therefore no sign that it's stable. Only bare C atoms and chains become graphite, so any other fragments can jam the face, and delay that by over 100 K. Near or below the simulated amounts of O*, DFT's layers rebuild the face or react, so their saturation is unsure, and a real face may go on reacting.", "rev-vdW-DF2": 448.0, "r²SCAN+rVV10": 423.0, "optB88-vdW": 473.0}], "agreement": {"all methods but RPBE": {"on_each_member's_sign": {"agree": 6, "disagree": 0}, "on_each_pair's_order": {"agree": 10, "disagree": 0, "too_close_to_tell": 5}}, "all methods": {"on_each_member's_sign": {"agree": 6, "disagree": 0}, "on_each_pair's_order": {"agree": 9, "disagree": 1, "too_close_to_tell": 5}}, "r²SCAN+rVV10 against rev-vdW-DF2": {"on_each_member's_sign": {"agree": 6, "disagree": 0}, "on_each_pair's_order": {"agree": 11, "disagree": 0, "too_close_to_tell": 4}, "mean_absolute_difference_as_percent_of_the_mean_size": 6.1, "mean_absolute_difference_in_changes_between_members_as_percent_of_their_mean_size": 22.2}, "optB88-vdW against rev-vdW-DF2": {"on_each_member's_sign": {"agree": 6, "disagree": 0}, "on_each_pair's_order": {"agree": 11, "disagree": 0, "too_close_to_tell": 4}, "mean_difference": -37.5, "mean_absolute_difference_as_percent_of_the_mean_size": 8.4, "mean_absolute_difference_in_changes_between_members_as_percent_of_their_mean_size": 40.5}, "RPBE against rev-vdW-DF2": {"on_each_member's_sign": {"agree": 2, "disagree": 0}, "on_each_pair's_order": {"agree": 0, "disagree": 1}, "mean_absolute_difference_as_percent_of_the_mean_size": 20.8, "mean_absolute_difference_in_changes_between_members_as_percent_of_their_mean_size": 200.0}}}, {"quantity": "the width of the film's window of self-limited growth up to 400 °C, in K (25 for each temperature in it)", "methods_and_checks": ["Our own mean-field simulations of thermal ALD on one face of the film, every 25 °C from 50 to 650 °C, with rate constants from plane-wave DFT: rev-vdW-DF2's structures and vibrations, and each functional's single points. Doses are 10 Pa of the precursor for 2 s and 100 Pa of each co-reactant for 10 s. optB88-vdW is close kin to rev-vdW-DF2, and RPBE has no dispersion, which can give a molecule a false barrier to landing. The model has only the film's own surface and buries free carbon only where a quantity says so, so it can miss the decomposition that ends a real window. It assumes that by-products never return, so that an uphill cycle can run, that a dose of Si or B limits itself, and that just one layer of a compound film can react in a cycle, and mixes freely. It also assumes that H and a co-reactant's own species don't crowd the precursor's, though in DFT's layers they do. Many windows rest on that, so a note gives rev-vdW-DF2's value with shared crowding where it differs. Each cycle has its own list of steps, whose choice can change a carbon-bearing precursor's growth hundreds of times, and decide whether there is any. A full layer can jam, since a step's products need their whole size in it, which can give a false lack of growth. Growth can be very sensitive to those sizes: making one residue 7% smaller cut one cycle's a hundredfold, and giving fragments that differ only in H their own sizes, in place of one, moved some onsets by over 200 K, in several functionals alike. Growth counts as the film's where it's near its composition, the precursor doesn't go on depositing with its residues, and no one foreign solid stays favoured, with over one atom a nm² of its foreign elements on the face, through all the doses (in unlimited growth, the precursor's) of the last cycle, or of most of the last ones where they swing. One usually is after some dose, so a real film may be impure. Growth doesn't count as self-limited where a longer dose of the precursor, or of a co-reactant with Al or Zn, was found to raise the deposit steeply, to several layers. All four functionals put every checked deposition from a halide, a carbonyl or RuO4 too far uphill, by about half of its enthalpy's mean size, so a lack of growth, or etching, may be false even where they agree. This model missed our pass mark against published processes (70% of each outcome right, and temperatures within 50 K, better than guessing their median and 75% in order). So did an earlier version, whose cases guided its changes. It ran at its own doses, on flat faces, and is fitted to no case, but wasn't built blind to any. Growth counted, self-limited or not, at any temperature that the paper tried, unless one foreign solid stayed favoured. The figures are rev-vdW-DF2's. Its new cases are too few for a pass. Of 6 processes that grew the metal, it grew it in 3, but all of those are just old cases with one more dose. In 6 that grew an oxide or a nitride, it grew no metal, but nothing else either. For 7 precursors, its temperatures of decomposition were a mean 219 K from the published ones (42% of the absolute temperature; +162 K with its sign), or 120 K (23%; +40 K) if their carbon can become graphite, against 85 K for guessing their median. Many of the published ones are only upper bounds, and one is disputed. On the old cases, which are no test of the changes, it grew the metal in 19 of the 24 that did (RPBE in 4, and rev-vdW-DF2 in 2 if every adsorbate crowds every other), and wrongly in 3 of the 11 that didn't. It was off by 78 K (16%; +58 K) in 18 lowest reported temperatures of growth, against 47 K for guessing, and by 267 K (50%; +255 K) in 8 of decomposition, or 126 K (24%; +37 K) with graphite, against 86 K. Temperatures outside 50 to 650 °C count as those ends, and without graphite 9 of the 15 precursors didn't decompose below 650 °C. Most of the processes that grew the metal burn the ligands of Ru, Rh or Ir, and none confirms the model's growth from a chloride, or of a silicide or an aluminide. The model also missed our pass mark on published processes for Co, Cu, Ni, Pt, W and four nitrides, with no silicide or aluminide among them. They were listed beforehand, but the model was then changed after runs on closely related cycles, and a few weren't calculated. In rev-vdW-DF2 it grew the metal in 13 of 15 that did (7 if every adsorbate crowds every other, and 4 in RPBE), though two of those were only a Cu precursor's own decomposition. The count stayed at 13 until more of nitrogen's steps were added, which made it 14, but that came after these results had been seen, so the gain is no test. It grew the metal in just 2 of 12 more that had been set aside as poorer tests. It grew a conducting nitride in 2 of 10 that did, and only from 450 °C. Of 28 that gave an oxide, another nitride or nothing, it wrongly grew the conductor in 11 (4 with that crowding), and nothing in 14. With O₂ or O₃ as the only co-reactant, all 12 processes of Co, Cu, Ni and W really gave oxides, but it gave the metal in 7. It was off by a mean 122 K (23% of the absolute temperature; +89 K with its sign) in 11 lowest reported temperatures of growth, most of all on the nitrides, against 79 K for guessing their median. In 11 temperatures of decomposition, many only bounds and none on Cu or Ni, it was off by 264 K (51%; +264 K), or 135 K (26%; +84 K) with graphite, against 66 K. Those figures count as 650 °C the 2 that didn't grow below that, and the 7 that didn't decompose (1 with graphite)."], "members": [{"member": "Pt(CH2CHCH2)2", "note": "With shared crowding, 0 K. The precursor's own deposition leaves 25 K of rev-vdW-DF2's window if its carbon can also become graphite with no barrier. At 325 °C rev-vdW-DF2 favours solid C after Pt(CH2CHCH2)2, by 1.39 eV an atom; and PtO2 after O3, by 0.65 eV an atom. The model keeps such atoms on top, for another dose to remove, so a real film may be less pure, or that solid. As the precursor lands, a ligand already lets go of much of its hold on the metal, so its binding includes that, and its first barriers aren't those of the whole molecule. Whether a search finds such a form is partly chance, and can make similar precursors' binding differ by over 2 eV. The precursor's carbon has no sink in the model's main runs, so any that stays shuts the face, and limits the growth by assumption. A lack of deposition by the precursor alone, or a window's upper end, is therefore no sign that it's stable. In the other limit, if its carbon can also become graphite with no barrier, which may be too easy, the precursor alone first goes on depositing at 50 °C in rev-vdW-DF2. Only bare C atoms and chains become graphite, so any other fragments can jam the face, and delay that by over 100 K. PtO2 leaves as fast as its vapour pressure in the model allows at 425 to 650 °C in rev-vdW-DF2; 625 to 650 °C in r²SCAN+rVV10; 450 to 650 °C in optB88-vdW; 75 to 300 °C in RPBE. That rate is an upper bound, and the pressure can be several powers of ten off, so any etching, onset or end of growth there is unsure. Growth counts as self-limited at 250 to 325 °C in rev-vdW-DF2; 300 to 400 °C in r²SCAN+rVV10; 300 °C in optB88-vdW, though it's unlimited at a lower temperature. Only thresholds tell the two apart, so it may still rise in step with the dose. At 75 °C in rev-vdW-DF2; 50 °C in RPBE the cycles don't settle, but swing, and their mean is given. Such swings need the model's uniform layer, and may not be real. Up to 400 °C the film is etched as PtO2 in only some functionals (125 to 400 °C in RPBE), so that may be their error. At 125 °C that gas's vapour pressure is about 1e-23 Pa in rev-vdW-DF2, 1e-33 Pa in r²SCAN+rVV10, 1e-24 Pa in optB88-vdW and 1e-4 Pa in RPBE. Near or below the simulated amounts of O*, DFT's layers rebuild the face or react, so their saturation is unsure, and a real face may go on reacting.", "rev-vdW-DF2": 50.0, "RPBE": 0.0}, {"member": "Pt(CH3)2(CO)2", "note": "With shared crowding, 50 K. At 100 °C rev-vdW-DF2 favours solid C after Pt(CH3)2(CO)2, by 1.50 eV an atom; and PtO2 after O3, by 0.88 eV an atom. The model keeps such atoms on top, for another dose to remove, so a real film may be less pure, or that solid. The precursor's carbon has no sink in the model's main runs, so any that stays shuts the face, and limits the growth by assumption. A lack of deposition by the precursor alone, or a window's upper end, is therefore no sign that it's stable. In the other limit, if its carbon can also become graphite with no barrier, which may be too easy, the precursor alone first goes on depositing at 125 °C in rev-vdW-DF2. Only bare C atoms and chains become graphite, so any other fragments can jam the face, and delay that by over 100 K. PtO2 leaves as fast as its vapour pressure in the model allows at 425 to 650 °C in rev-vdW-DF2; 625 to 650 °C in r²SCAN+rVV10; 450 to 650 °C in optB88-vdW; 75 to 300 °C in RPBE. That rate is an upper bound, and the pressure can be several powers of ten off, so any etching, onset or end of growth there is unsure. Up to 400 °C the film is etched as PtO2 in only some functionals (125 to 400 °C in RPBE), so that may be their error. At 125 °C that gas's vapour pressure is about 1e-23 Pa in rev-vdW-DF2, 1e-33 Pa in r²SCAN+rVV10, 1e-24 Pa in optB88-vdW and 1e-4 Pa in RPBE. Near or below the simulated amounts of O*, DFT's layers rebuild the face or react, so their saturation is unsure, and a real face may go on reacting.", "rev-vdW-DF2": 125.0, "RPBE": 0.0}, {"member": "Pt(CH3)2(cod)", "note": "With shared crowding, 200 K. At 300 °C rev-vdW-DF2 favours solid C after Pt(CH3)2(cod), by 1.04 eV an atom; and PtO2 after O3, by 0.67 eV an atom. The model keeps such atoms on top, for another dose to remove, so a real film may be less pure, or that solid. Its outcome depends on steps whose tops weren't found. As the precursor lands, a ligand already lets go of much of its hold on the metal, so its binding includes that, and its first barriers aren't those of the whole molecule. Whether a search finds such a form is partly chance, and can make similar precursors' binding differ by over 2 eV. The precursor's carbon has no sink in the model's main runs, so any that stays shuts the face, and limits the growth by assumption. A lack of deposition by the precursor alone, or a window's upper end, is therefore no sign that it's stable. In the other limit, if its carbon can also become graphite with no barrier, which may be too easy, the precursor alone first goes on depositing at 450 °C in rev-vdW-DF2. Only bare C atoms and chains become graphite, so any other fragments can jam the face, and delay that by over 100 K. PtO2 leaves as fast as its vapour pressure in the model allows at 425 to 650 °C in rev-vdW-DF2; 625 to 650 °C in r²SCAN+rVV10; 450 to 650 °C in optB88-vdW; 75 to 300 °C in RPBE. That rate is an upper bound, and the pressure can be several powers of ten off, so any etching, onset or end of growth there is unsure. At 150 °C in optB88-vdW the cycles don't settle, but swing, and their mean is given. Such swings need the model's uniform layer, and may not be real. Up to 400 °C the film is etched as PtO2 in only some functionals (100 to 400 °C in RPBE), so that may be their error. At 100 °C that gas's vapour pressure is about 1e-25 Pa in rev-vdW-DF2, 1e-36 Pa in r²SCAN+rVV10, 1e-27 Pa in optB88-vdW and 1e-5 Pa in RPBE. Near or below the simulated amounts of O*, DFT's layers rebuild the face or react, so their saturation is unsure, and a real face may go on reacting.", "rev-vdW-DF2": 225.0, "r²SCAN+rVV10": 250.0, "optB88-vdW": 200.0, "RPBE": 0.0}, {"member": "Pt(CH3)3Cp", "note": "With shared crowding, 225 K. At 250 °C rev-vdW-DF2 favours solid C after Pt(CH3)3Cp, by 0.96 eV an atom; and PtO2 after O3, by 0.72 eV an atom. The model keeps such atoms on top, for another dose to remove, so a real film may be less pure, or that solid. As the precursor lands, a ligand already lets go of much of its hold on the metal, so its binding includes that, and its first barriers aren't those of the whole molecule. Whether a search finds such a form is partly chance, and can make similar precursors' binding differ by over 2 eV. The precursor's carbon has no sink in the model's main runs, so any that stays shuts the face, and limits the growth by assumption. A lack of deposition by the precursor alone, or a window's upper end, is therefore no sign that it's stable. In the other limit, if its carbon can also become graphite with no barrier, which may be too easy, the precursor alone first goes on depositing at 425 °C in rev-vdW-DF2. Only bare C atoms and chains become graphite, so any other fragments can jam the face, and delay that by over 100 K. PtO2 leaves as fast as its vapour pressure in the model allows at 425 to 650 °C in rev-vdW-DF2; 625 to 650 °C in r²SCAN+rVV10; 450 to 650 °C in optB88-vdW; 75 to 300 °C in RPBE. That rate is an upper bound, and the pressure can be several powers of ten off, so any etching, onset or end of growth there is unsure. Up to 400 °C the film is etched as PtO2 in only some functionals (100 to 400 °C in RPBE), so that may be their error. At 100 °C that gas's vapour pressure is about 1e-25 Pa in rev-vdW-DF2, 1e-36 Pa in r²SCAN+rVV10, 1e-27 Pa in optB88-vdW and 1e-5 Pa in RPBE. Near or below the simulated amounts of O*, DFT's layers rebuild the face or react, so their saturation is unsure, and a real face may go on reacting.", "rev-vdW-DF2": 325.0, "r²SCAN+rVV10": 325.0, "optB88-vdW": 300.0, "RPBE": 0.0}, {"member": "Pt(MeCp)(CH3)3", "note": "With shared crowding, 150 K. At 275 °C rev-vdW-DF2 favours solid C after Pt(MeCp)(CH3)3, by 0.96 eV an atom; and PtO2 after O3, by 0.70 eV an atom. The model keeps such atoms on top, for another dose to remove, so a real film may be less pure, or that solid. Its outcome depends on steps whose tops weren't found. The precursor's carbon has no sink in the model's main runs, so any that stays shuts the face, and limits the growth by assumption. A lack of deposition by the precursor alone, or a window's upper end, is therefore no sign that it's stable. In the other limit, if its carbon can also become graphite with no barrier, which may be too easy, the precursor alone first goes on depositing at 425 °C in rev-vdW-DF2. Only bare C atoms and chains become graphite, so any other fragments can jam the face, and delay that by over 100 K. PtO2 leaves as fast as its vapour pressure in the model allows at 425 to 650 °C in rev-vdW-DF2; 625 to 650 °C in r²SCAN+rVV10; 450 to 650 °C in optB88-vdW; 75 to 300 °C in RPBE. That rate is an upper bound, and the pressure can be several powers of ten off, so any etching, onset or end of growth there is unsure. Up to 400 °C the film is etched as PtO2 in only some functionals (100 to 400 °C in RPBE), so that may be their error. At 100 °C that gas's vapour pressure is about 1e-25 Pa in rev-vdW-DF2, 1e-36 Pa in r²SCAN+rVV10, 1e-27 Pa in optB88-vdW and 1e-5 Pa in RPBE. Near or below the simulated amounts of O*, DFT's layers rebuild the face or react, so their saturation is unsure, and a real face may go on reacting.", "rev-vdW-DF2": 300.0, "r²SCAN+rVV10": 275.0, "optB88-vdW": 300.0, "RPBE": 0.0}, {"member": "Pt(PF3)4", "note": "With shared crowding, 0 K. At 75 °C rev-vdW-DF2 favours solid PtO2 after O3, by 0.91 eV an atom. The model keeps such atoms on top, for another dose to remove, so a real film may be less pure, or that solid. PtO2 leaves as fast as its vapour pressure in the model allows at 425 to 650 °C in rev-vdW-DF2; 625 to 650 °C in r²SCAN+rVV10; 450 to 650 °C in optB88-vdW; 75 to 300 °C in RPBE. That rate is an upper bound, and the pressure can be several powers of ten off, so any etching, onset or end of growth there is unsure. Up to 400 °C the film is etched as PtO2 in only some functionals (100 to 400 °C in RPBE), so that may be their error. At 100 °C that gas's vapour pressure is about 1e-25 Pa in rev-vdW-DF2, 1e-36 Pa in r²SCAN+rVV10, 1e-27 Pa in optB88-vdW and 1e-5 Pa in RPBE. Near or below the simulated amounts of O*, DFT's layers rebuild the face or react, so their saturation is unsure, and a real face may go on reacting.", "RPBE": 0.0}, {"member": "Pt(acac)2", "note": "With shared crowding, 25 K. The precursor's own deposition leaves 0 K of rev-vdW-DF2's window if its carbon can also become graphite with no barrier. At 300 °C rev-vdW-DF2 favours solid C after Pt(acac)2, by 1.09 eV an atom; and PtO2 after O3, by 0.67 eV an atom. The model keeps such atoms on top, for another dose to remove, so a real film may be less pure, or that solid. The precursor's carbon has no sink in the model's main runs, so any that stays shuts the face, and limits the growth by assumption. A lack of deposition by the precursor alone, or a window's upper end, is therefore no sign that it's stable. Only bare C atoms and chains become graphite, so any other fragments can jam the face, and delay that by over 100 K. PtO2 leaves as fast as its vapour pressure in the model allows at 425 to 650 °C in rev-vdW-DF2; 625 to 650 °C in r²SCAN+rVV10; 450 to 650 °C in optB88-vdW; 75 to 300 °C in RPBE. That rate is an upper bound, and the pressure can be several powers of ten off, so any etching, onset or end of growth there is unsure. Up to 400 °C the film is etched as PtO2 in only some functionals (100 to 400 °C in RPBE), so that may be their error. At 100 °C that gas's vapour pressure is about 1e-25 Pa in rev-vdW-DF2, 1e-36 Pa in r²SCAN+rVV10, 1e-27 Pa in optB88-vdW and 1e-5 Pa in RPBE. Near or below the simulated amounts of O*, DFT's layers rebuild the face or react, so their saturation is unsure, and a real face may go on reacting.", "rev-vdW-DF2": 250.0, "r²SCAN+rVV10": 250.0, "RPBE": 0.0}]}]}